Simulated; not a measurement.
{"material": "Pm-3m Ni₃Si(100) on P-3m1 CaMg₂N₂(10-11)", "family": "metals on semiconductors and insulators", "design": {"substrate": "CaMg2N2", "film": "Ni3Si", "fit": 1}, "method": "One abrupt interface between two stoichiometric slabs in vacuum, at 0 K, with the film strained to the substrate. Indices are on the axes of each space group's standard setting. Each crystal was relaxed beforehand in r²SCAN+rVV10 in VASP. The learned potential PET-MAD ranked its faces and endings, and with D3 chose the arrangement, and but for magnetic metals and some other magnets set the film's thinning and inner displacements and each slab's far face, which DFT holds as they are. r²SCAN+rVV10 in our DFT code (PAW, 480 eV, dipole correction) relaxed up to 6 Å on each side of the interface, and the same atoms of each slab alone, for up to three pairs of endings. The values are those of the pair with the highest work of separation less the cost of its two cuts, which is the potential's less what the bare slabs gain in DFT. Band edges are those of the unstrained bulk crystals in HSE06, plus any spin–orbit shift from r²SCAN in VASP, lined up by the atoms' potentials in each slab's middle, and followed to the interface along any field there.", "check_against_measurements": {"summary": "The barriers were compared with published measurements on 249 pairs, whatever face was measured and with a pair's two barriers related by its measured gap, and were 0.45 eV off for electrons and 0.53 for holes (root mean square), with the largest misses on wide gaps. Their differences between two substrates under one metal beat predicting none, though for electrons only narrowly without the gaps of over 5 eV, but those between two metals on one substrate didn't: they were 0.44 eV off against 0.38, though 70% of those measured at 0.2 eV or more had the right sign. The works were compared with those of 62 pairs, mostly from liquid drops on ceramics or glass and then raised by 28% (the median by which the solid metals' calculated surface energies exceed their liquids' measured surface tensions), and were 0.76 J/m² too high on average, most of all on nitrides, SiC and diamond, and their differences were worse than predicting none (1.04 against 0.54 J/m²). The dipole is unchecked. Where two metals' barriers were calculated to differ by 0.65 eV or more, the measured difference was typically a third of that, so a ranking of metals is the calculation's, and may not hold in real contacts. The 25 electron barriers that were calculated at 0.6 eV or less, with 1.5 eV or more for holes, were 0.5 eV too low on average. About a fifth of the library was added after this comparison: most of its magnets, ordered alloys and semimetals, every crystal of over 24 atoms, and those with Pr, Nd or a noble gas. Eleven electron barriers with those metals, seven of them Cr's, were then 0.77 eV off, or 0.43 without Cr on BN, which was 2.2 eV too low. Three more were stopped unfinished.", "properties": {"electron barrier": {"bar": "missed, with an error in a change of substrate of 0.63 eV, against a bar of 0.40 and 1.31 for predicting no change", "least_change_taken_as_resolved": "0.65 eV"}, "hole barrier": {"bar": "missed, with an error in a change of substrate of 0.80 eV, against a bar of 0.40 and 1.71 for predicting no change", "least_change_taken_as_resolved": "0.8 eV"}}, "failed": {"a barrier's change between two metals on one substrate": "an error of 0.44 eV, against a bar of 0.40 and 0.38 for predicting no change", "work of separation": "an error in a change of 1.04 J/m², against a bar of 0.45 and 0.54 for predicting no change"}}, "known_limit": "Against measurements of liquid metals on crystals with a gap, this method's works of separation did worse than predicting no change. They are those of ideal, clean faces, and can be many times the measured ones, above all on diamond, SiC and nitrides.", "warnings": ["Nothing tests how far the two crystals would react in time, or whether this interface could be grown. Other faces, endings or oxygen contents can give very different values."], "caution": "Some of these results are doubtful; see the notes after them.", "substrate": {"formula": "CaMg2N2", "space_group": "P-3m1", "lattice_lengths_A": [3.523, 3.523, 6.041], "face": "(10-11)", "cells_in_the_ending": 1, "outer_planes_before_relaxing": "Mg, CaN at 0.7 Å, N at 1.0 Å, Mg at 1.7 Å", "on_the_relaxed_bare_face": "each element's outermost atom lies at a depth of 0.0 Å for Mg, 0.5 Å for N and 0.6 Å for Ca", "hse06_gap_eV": 3.31, "r2scan_rvv10_gap_without_spin_orbit_coupling_eV": 2.78, "spin_orbit_coupling_included": false, "bare_ionisation_energy_eV": 3.79, "bare_electron_affinity_eV": 0.48}, "film": {"formula": "Ni3Si", "space_group": "Pm-3m", "lattice_lengths_A": [3.458, 3.458, 3.458], "face": "(100)", "cells_in_the_ending": 1, "outer_planes_before_relaxing": "Ni₂, NiSi at 1.7 Å", "on_the_relaxed_bare_face": "each element's outermost atom lies at a depth of 0.0 Å for Ni and 1.6 Å for Si", "note": "The lattice lengths are the unstrained crystal's, and the bare levels the strained film's.", "bare_work_function_eV": 5.03}, "fit": "4 cells of Ni₃Si(100) on 2 of CaMg₂N₂(10-11), with [010] along [1-210], in 47.7 Å² and 134 atoms; the film is strained by +1.9% and −2.1% in the plane and +0.3% along its normal", "values": {"electron_barrier_eV": 1.73, "hole_barrier_eV": 1.57, "work_of_separation_J_per_m2": 1.83, "shortest_distance_across_A": 1.86, "interface_dipole_eV": 2.81}, "standard_errors": {}, "definitions": {"electron_barrier_eV": "The substrate's conduction edge less the Fermi level.", "hole_barrier_eV": "The Fermi level less the substrate's valence edge.", "work_of_separation_J_per_m2": "The energy to part the interface into two relaxed slabs, with the film still strained.", "shortest_distance_across_A": "The shortest distance between an atom of the substrate and one of the film.", "interface_dipole_eV": "How far joining raises the film's levels against the substrate's, from where a common vacuum level puts them."}, "search": ["the learned potential PET-MAD, with D3's dispersion, relaxed 32 placings of 2 pairs of endings, and has a work of separation of 1.98 J/m² for this one", "CaMg₂N₂ ends, before relaxing and in one cell of its face, in Mg, CaN at 0.7 Å, N at 1.0 Å, Mg at 1.7 Å", "Ni₃Si ends, before relaxing and in one cell of its face, in Ni₂, NiSi at 1.7 Å"], "other_endings": ["in the same DFT with Ni₃Si ending in NiSi, Ni₂ at 1.7 Å, which ranks 0.61 J/m² behind: electron barrier 1.86 eV, hole barrier 1.44 eV, dipole +2.24 eV and work of separation 1.22 J/m², with a bare work function of 4.58 eV for Ni₃Si and Ni–N nearest across (its joined cell's furthest atom, of Ni, moved 0.69 Å)"], "bonding": "shortest distance across 1.86 Å (Ni–N, the film's atom first); contacts within 1.17 times their covalent radii and 0.7 Å of both atoms' shortest: Ni–N 6.3 per nm² at 1.86–2.10 Å, Ni–Mg 14.7 per nm² at 2.45–3.09 Å, Ni–Ca 8.4 per nm² at 2.83–3.24 Å", "structure": {"cell_A": [[3.523, 0.0, 0.0], [0.0, 13.536, 0.0], [0.0, 0.0, 46.08]], "symbols": "Mg N Ca N Mg Mg N Ca N Mg Mg N Ca N Mg Mg N Ca N Mg Mg N Ca N Mg Mg N Ca N Mg Mg N Ca N Mg Mg N Ca N Mg Mg N Ca N Mg Mg N Ca N Mg Mg N Ca N Mg Mg N Ca N Mg Mg N Ca N Mg Mg N Ca N Mg Ni Si Ni Ni Ni Si Ni Ni Ni Si Ni Ni Ni Si Ni Ni Ni Si Ni Ni Ni Si Ni Ni Ni Si Ni Ni Ni Si Ni Ni Ni Si Ni Ni Ni Si Ni Ni Ni Si Ni Ni Ni Si Ni Ni Ni Si Ni Ni Ni Si Ni Ni Ni Si Ni Ni Ni Si Ni Ni", "substrate_atoms": 70, "positions_from_the_learned_potential_A": [[3.52, 2.34, 7.12], [1.76, 3.3, 7.66], [0.0, 5.35, 7.76], [3.52, 0.38, 8.09], [1.76, 1.32, 8.75], [1.76, 3.8, 9.71], [0.0, 4.75, 10.37], [1.76, 6.64, 10.58], [1.76, 1.79, 10.79], [3.52, 2.75, 11.41], [3.52, 5.18, 12.45], [1.76, 6.13, 13.11], [1.76, 1.27, 13.29], [3.52, 3.17, 13.47], [1.76, 4.12, 14.12], [1.76, 6.55, 15.18], [1.76, 0.74, 15.83], [0.0, 2.64, 16.01], [1.76, 4.54, 16.19], [0.0, 5.5, 16.85], [1.76, 1.16, 17.9], [0.0, 2.12, 18.56], [1.76, 4.02, 18.74], [3.52, 5.92, 18.92], [0.0, 0.11, 19.57], [0.0, 2.5, 20.68], [1.76, 3.5, 21.35], [0.0, 5.37, 21.46], [0.0, 0.54, 21.65], [1.76, 1.43, 22.42], [1.76, 3.93, 23.41], [0.0, 4.87, 24.05], [3.52, 13.31, 24.43], [1.77, 1.94, 24.46], [0.0, 2.81, 25.04], [1.76, 9.11, 7.12], [3.52, 10.07, 7.66], [1.77, 12.12, 7.76], [1.76, 7.15, 8.09], [3.52, 8.09, 8.75], [3.52, 10.56, 9.71], [1.76, 11.51, 10.37], [3.52, 13.4, 10.58], [3.52, 8.55, 10.79], [1.76, 9.51, 11.41], [1.76, 11.94, 12.45], [0.0, 12.9, 13.11], [0.0, 8.03, 13.29], [1.76, 9.94, 13.47], [0.0, 10.89, 14.12], [3.52, 13.32, 15.18], [0.0, 7.51, 15.83], [1.76, 9.41, 16.01], [3.52, 11.31, 16.19], [1.76, 12.27, 16.85], [3.52, 7.93, 17.9], [1.76, 8.88, 18.56], [-0.0, 10.78, 18.74], [1.76, 12.69, 18.92], [1.76, 6.88, 19.57], [1.76, 9.33, 20.58], [0.0, 10.23, 21.2], [1.76, 12.23, 21.44], [1.76, 7.28, 21.63], [0.0, 8.25, 22.2], [0.0, 10.71, 23.19], [1.76, 11.68, 23.8], [1.76, 6.83, 24.11], [0.0, 8.76, 24.24], [1.76, 9.94, 24.97], [0.01, 5.66, 38.96], [1.77, 7.35, 38.82], [1.77, 5.66, 37.19], [0.0, 7.35, 37.21], [0.0, 5.66, 35.47], [1.77, 7.35, 35.45], [1.77, 5.66, 33.74], [0.0, 7.35, 33.74], [0.0, 5.66, 32.01], [1.77, 7.35, 32.01], [1.77, 5.57, 30.27], [0.0, 7.27, 30.33], [0.0, 5.52, 28.41], [1.77, 7.31, 28.83], [1.76, 6.47, 26.85], [0.0, 8.12, 26.01], [0.01, 2.27, 38.96], [1.77, 3.97, 38.82], [1.77, 2.27, 37.19], [0.0, 3.97, 37.21], [0.0, 2.27, 35.47], [1.77, 3.97, 35.45], [1.77, 2.27, 33.74], [0.0, 3.96, 33.74], [0.0, 2.27, 32.01], [1.77, 3.96, 32.01], [1.77, 2.35, 30.19], [0.0, 3.97, 30.34], [0.01, 2.74, 28.28], [1.77, 4.19, 27.52], [1.77, 2.06, 26.54], [0.0, 5.15, 25.94], [0.01, 12.43, 38.96], [1.77, 0.58, 38.82], [1.77, 12.43, 37.19], [0.0, 0.58, 37.21], [0.0, 12.43, 35.47], [1.77, 0.58, 35.45], [1.77, 12.42, 33.74], [0.0, 0.58, 33.74], [0.0, 12.42, 32.01], [1.77, 0.58, 32.01], [1.77, 12.47, 30.3], [0.0, 0.67, 30.18], [0.0, 12.38, 28.61], [1.77, 0.67, 28.55], [1.77, 12.39, 26.95], [0.0, 0.6, 27.11], [0.01, 9.04, 38.96], [1.77, 10.73, 38.82], [1.77, 9.04, 37.19], [0.0, 10.73, 37.21], [0.0, 9.04, 35.47], [1.77, 10.73, 35.45], [1.77, 9.04, 33.74], [0.0, 10.73, 33.74], [0.0, 9.04, 32.01], [1.77, 10.73, 32.01], [1.77, 9.05, 30.35], [0.0, 10.73, 30.31], [0.0, 8.95, 28.68], [1.77, 10.76, 28.6], [1.76, 8.92, 27.21], [0.0, 10.63, 27.0]], "relaxed_positions_A": [[3.52, 2.34, 7.12], [1.76, 3.3, 7.66], [0.0, 5.35, 7.76], [3.52, 0.38, 8.09], [1.76, 1.32, 8.75], [1.76, 3.8, 9.71], [0.0, 4.75, 10.37], [1.76, 6.64, 10.58], [1.76, 1.79, 10.79], [3.52, 2.75, 11.41], [3.52, 5.18, 12.45], [1.76, 6.13, 13.11], [1.76, 1.27, 13.29], [3.52, 3.17, 13.47], [1.76, 4.12, 14.12], [1.76, 6.55, 15.18], [1.76, 0.74, 15.83], [0.0, 2.64, 16.01], [1.76, 4.54, 16.19], [0.0, 5.5, 16.85], [1.76, 1.16, 17.9], [0.0, 2.12, 18.56], [1.76, 4.02, 18.74], [3.52, 5.92, 18.92], [0.0, 0.11, 19.57], [0.0, 2.5, 20.68], [1.76, 3.51, 21.33], [0.0, 5.36, 21.46], [0.0, 0.53, 21.65], [1.76, 1.42, 22.41], [1.76, 3.91, 23.4], [0.0, 4.88, 24.04], [3.52, 13.34, 24.45], [1.76, 1.95, 24.45], [0.0, 2.85, 25.06], [1.76, 9.11, 7.12], [3.52, 10.07, 7.66], [1.77, 12.12, 7.76], [1.76, 7.15, 8.09], [3.52, 8.09, 8.75], [3.52, 10.56, 9.71], [1.76, 11.51, 10.37], [3.52, 13.4, 10.58], [3.52, 8.55, 10.79], [1.76, 9.51, 11.41], [1.76, 11.94, 12.45], [0.0, 12.9, 13.11], [0.0, 8.03, 13.29], [1.76, 9.94, 13.47], [0.0, 10.89, 14.12], [3.52, 13.32, 15.18], [0.0, 7.51, 15.83], [1.76, 9.41, 16.01], [3.52, 11.31, 16.19], [1.76, 12.27, 16.85], [3.52, 7.93, 17.9], [1.76, 8.88, 18.56], [0.0, 10.78, 18.74], [1.76, 12.69, 18.92], [1.76, 6.88, 19.57], [1.76, 9.33, 20.58], [0.0, 10.24, 21.2], [1.76, 12.23, 21.44], [1.76, 7.28, 21.64], [0.0, 8.26, 22.21], [0.0, 10.72, 23.2], [1.76, 11.69, 23.81], [1.76, 6.77, 24.11], [0.0, 8.78, 24.26], [1.76, 9.96, 25.0], [0.0, 5.64, 39.04], [1.76, 7.33, 38.9], [1.76, 5.64, 37.28], [0.0, 7.33, 37.29], [0.0, 5.64, 35.55], [1.77, 7.33, 35.54], [1.76, 5.64, 33.82], [0.0, 7.33, 33.82], [0.0, 5.64, 32.09], [1.76, 7.33, 32.09], [1.76, 5.53, 30.32], [0.0, 7.25, 30.4], [0.0, 5.47, 28.47], [1.76, 7.29, 28.92], [1.76, 6.5, 26.93], [0.0, 8.09, 25.98], [0.0, 2.26, 39.04], [1.76, 3.95, 38.9], [1.76, 2.26, 37.28], [0.0, 3.95, 37.29], [0.0, 2.26, 35.55], [1.77, 3.95, 35.54], [1.76, 2.26, 33.82], [0.0, 3.95, 33.82], [0.0, 2.26, 32.09], [1.76, 3.95, 32.09], [1.76, 2.34, 30.25], [0.0, 3.95, 30.41], [0.0, 2.81, 28.31], [1.76, 4.19, 27.44], [1.76, 2.03, 26.55], [0.0, 5.2, 25.98], [0.0, 12.41, 39.04], [1.76, 0.57, 38.9], [1.76, 12.41, 37.28], [0.0, 0.57, 37.29], [0.0, 12.41, 35.55], [1.77, 0.56, 35.54], [1.76, 12.41, 33.82], [0.0, 0.56, 33.82], [0.0, 12.41, 32.09], [1.76, 0.56, 32.09], [1.76, 12.47, 30.37], [0.0, 0.67, 30.23], [0.0, 12.37, 28.66], [1.76, 0.7, 28.62], [1.76, 12.39, 27.0], [0.0, 0.61, 27.19], [0.0, 9.02, 39.04], [1.76, 10.72, 38.9], [1.76, 9.02, 37.28], [0.0, 10.72, 37.29], [0.0, 9.02, 35.55], [1.77, 10.72, 35.54], [1.76, 9.02, 33.82], [0.0, 10.72, 33.82], [0.0, 9.02, 32.09], [1.76, 10.72, 32.09], [1.76, 9.03, 30.41], [0.0, 10.72, 30.37], [0.0, 8.91, 28.73], [1.76, 10.76, 28.67], [1.76, 8.9, 27.25], [0.0, 10.62, 27.05]], "largest_force_eV_per_A": 0.017}, "notes_on_the_results": {"warnings": ["The joined cell has rearranged, moving an atom of Ni in Ni₃Si by 1.5 Å, and another search could end elsewhere."]}, "run_times": ["structure search with the learned potential PET-MAD and D3 (134 atoms): 197 s on 16 vCPUs (Intel Xeon).", "r²SCAN+rVV10 potentials and edges of a bulk crystal in our DFT code (5 atoms): 5 s on 16 vCPUs (AMD EPYC).", "HSE06 band edges of a bulk crystal in our DFT code (5 atoms): 5 s on 16 vCPUs (AMD EPYC).", "r²SCAN+rVV10 relaxation of a slab in our DFT code, 5 runs (64 to 134 atoms): 85 to 615 s each on 16 vCPUs (AMD EPYC).", "r²SCAN+rVV10 single point of a slab in our DFT code, 5 runs (64 to 134 atoms): 100 to 609 s each on 16 vCPUs (AMD EPYC, Intel Xeon)."]}